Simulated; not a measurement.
{"series": "Core-level shifts of the host's atoms around a guest on a site of Ga next to an interstitial Ga in wurtzite GaN", "what_changes": "the guest and the charge, and with them at times the shape or the kind of site", "about": "These values are gathered from the members' own records, and the series may have further members that aren't given here. A pair of members is compared in the methods that have both. The methods disagree on it if two put it in opposite orders, each by more than any stated margin, and it's otherwise too close to tell if one is within that margin. Signs are counted likewise. A percentage is null where the mean size is within the margin. Agreement between methods doesn't show that they're right.", "quantities": [{"quantity": "the N 1s shift of any N that is bonded to H, or else of the defect's own N, or else of the one whose bonds it changes most, or if our count of bonds finds none, of the one within 5.5 Å that has the largest initial-state shift, against its own site in the perfect crystal (or, if it's on none, the mean of the sites), in eV", "methods_and_checks": ["Each is a ΔSCF shift in VASP, with a whole core hole, on r²SCAN's structure in a cell of 156 sites, and is positive for a higher binding energy. A small v is a vacancy. This method missed its lab check: r²SCAN's shifts of hosts' atoms were a mean 56% off those measured for the same bonds at surfaces, at interfaces and in films, mostly too large at charged defects and too small at neutral ones, and its shifts of guests were 89% off. That of Si–H in silicon had the wrong sign, and no metal's line was checked."], "members": [{"member": "B_Ga–Ga_i(+1)", "note": "The N is on or near a site of its own, 1.3 Å from the nearest part of the defect, and has 1 B at 1.27 Å and 3 Ga at 2.05 to 2.08 Å. Its name describes it poorly: the added Ga has taken B's site, and the B is an interstitial that shares a site of N.", "r²SCAN": 1.52, "HSE06": 1.6, "PBEsol": 1.37}, {"member": "Ca_Ga–Ga_i(+2)", "note": "The N is on or near a site of its own, 2.1 Å from the nearest part of the defect, and has 3 Ga at 1.87 to 1.96 Å and 1 Ca at 2.09 Å. Another N's initial-state shift in r²SCAN is the other way, +1.37 eV against this one's -0.19.", "r²SCAN": -0.2, "HSE06": -0.21, "PBEsol": -0.18}, {"member": "Ca_Ga–Ga_i(0)", "note": "The N is on or near a site of its own, 2.2 Å from the nearest part of the defect, and has 3 Ga at 1.89 Å and 1 Ca at 2.21 Å. Another N's initial-state shift in r²SCAN is the other way, +0.68 eV against this one's -1.04.", "r²SCAN": -0.92, "HSE06": -0.94, "PBEsol": -0.89}, {"member": "Cd_Ga–Ga_i(+2)", "note": "The N is on or near a site of its own, 2.1 Å from the nearest part of the defect, and has 3 Ga at 1.88 to 1.96 Å and 1 Cd at 2.05 Å.", "r²SCAN": 0.12, "HSE06": 0.13, "PBEsol": 0.16}, {"member": "Cd_Ga–Ga_i(0)", "note": "The N is on or near a site of its own, 2.1 Å from the nearest part of the defect, and has 3 Ga at 1.90 Å and 1 Cd at 2.12 Å. Another N's initial-state shift in r²SCAN is the other way, +0.29 eV against this one's -0.48.", "r²SCAN": -0.52, "HSE06": -0.52, "PBEsol": -0.47}, {"member": "In_Ga–Ga_i(+1)", "note": "The N is on or near a site of its own, 2.1 Å from the nearest part of the defect, and has 3 Ga at 1.92 to 1.94 Å and 1 In at 2.11 Å.", "r²SCAN": 0.2, "HSE06": 0.23, "PBEsol": 0.2}, {"member": "In_Ga–Ga_i(+3)", "note": "The N is on or near a site of its own, 2.1 Å from the nearest part of the defect, and has 3 Ga at 1.92 to 1.94 Å and 1 In at 2.10 Å.", "r²SCAN": 0.8, "HSE06": 0.82, "PBEsol": 0.81}], "agreement": {"margin": 0.1, "all methods": {"on_each_member's_sign": {"agree": 7, "disagree": 0}, "on_each_pair's_order": {"agree": 20, "disagree": 0, "too_close_to_tell": 1}}, "HSE06 against r²SCAN": {"on_each_member's_sign": {"agree": 7, "disagree": 0}, "on_each_pair's_order": {"agree": 20, "disagree": 0, "too_close_to_tell": 1}, "mean_difference": 0.0157, "mean_absolute_difference_as_percent_of_the_mean_size": 4.0, "mean_absolute_difference_in_changes_between_members_as_percent_of_their_mean_size": 3.9}, "PBEsol against r²SCAN": {"on_each_member's_sign": {"agree": 7, "disagree": 0}, "on_each_pair's_order": {"agree": 20, "disagree": 0, "too_close_to_tell": 1}, "mean_difference": 0.0, "mean_absolute_difference_as_percent_of_the_mean_size": 7.0, "mean_absolute_difference_in_changes_between_members_as_percent_of_their_mean_size": 6.8}}}, {"quantity": "the Ga 2p shift of the defect's own Ga, or else of the one whose bonds it changes most, or if our count of bonds finds none, of the one within 5.5 Å that has the largest initial-state shift, against its own site in the perfect crystal (or, if it's on none, the mean of the sites), in eV", "methods_and_checks": ["Each is a ΔSCF shift in VASP, with a whole core hole, on r²SCAN's structure in a cell of 156 sites, and is positive for a higher binding energy. A small v is a vacancy. This method missed its lab check: r²SCAN's shifts of hosts' atoms were a mean 56% off those measured for the same bonds at surfaces, at interfaces and in films, mostly too large at charged defects and too small at neutral ones, and its shifts of guests were 89% off. That of Si–H in silicon had the wrong sign, and no metal's line was checked."], "members": [{"member": "B_Ga–Ga_i(+1)", "note": "The Ga is on or near a site of its own, 1.9 Å from the nearest part of the defect, and has 1 B at 1.93 Å and 3 N at 1.93 Å. Its name describes it poorly: the added Ga has taken B's site, and the B is an interstitial that shares a site of N.", "r²SCAN": 0.37, "HSE06": 0.39, "PBEsol": 0.36}, {"member": "Ca_Ga–Ga_i(+2)", "note": "The Ga is part of the defect itself, on no site of Ga's own or sharing one, and has 4 N at 1.85 to 2.10 Å, 1 Ca at 2.51 Å and 3 Ga at 2.57 to 2.67 Å.", "r²SCAN": 1.71, "HSE06": 1.77, "PBEsol": 1.64}, {"member": "Ca_Ga–Ga_i(0)", "note": "The Ga is part of the defect itself, on no site of Ga's own or sharing one, and has 3 N at 1.90 to 2.17 Å and 5 Ga at 2.21 to 2.68 Å.", "r²SCAN": 0.0, "HSE06": 0.0, "PBEsol": 0.0}, {"member": "Cd_Ga–Ga_i(+2)", "note": "The Ga is part of the defect itself, on no site of Ga's own or sharing one, and has 4 N at 1.85 to 2.06 Å, 1 Cd at 2.40 Å and 3 Ga at 2.55 to 2.66 Å.", "r²SCAN": 1.76, "HSE06": 1.83, "PBEsol": 1.69}, {"member": "Cd_Ga–Ga_i(0)", "note": "The Ga is part of the defect itself, on no site of Ga's own or sharing one, and has 3 N at 1.93 to 2.07 Å, 5 Ga at 2.27 to 2.59 Å and 1 Cd at 2.71 Å. Another Ga's initial-state shift in r²SCAN is the other way, -0.18 eV against this one's +0.62.", "r²SCAN": 0.08, "HSE06": 0.09, "PBEsol": 0.08}, {"member": "In_Ga–Ga_i(+1)", "note": "The Ga is part of the defect itself, on no site of Ga's own or sharing one, and has 3 N at 1.90 to 2.13 Å and 5 Ga at 2.24 to 2.64 Å.", "r²SCAN": 0.45, "HSE06": 0.46, "PBEsol": 0.44}, {"member": "In_Ga–Ga_i(+3)", "note": "The Ga is part of the defect itself, on no site of Ga's own or sharing one, and has 4 N at 1.93 to 2.31 Å and 6 Ga at 2.38 to 2.63 Å.", "r²SCAN": 2.7, "HSE06": 2.83, "PBEsol": 2.57}], "agreement": {"margin": 0.1, "all methods": {"on_each_member's_sign": {"agree": 5, "disagree": 0, "too_close_to_tell": 2}, "on_each_pair's_order": {"agree": 18, "disagree": 0, "too_close_to_tell": 3}}, "HSE06 against r²SCAN": {"on_each_member's_sign": {"agree": 5, "disagree": 0, "too_close_to_tell": 2}, "on_each_pair's_order": {"agree": 18, "disagree": 0, "too_close_to_tell": 3}, "mean_difference": 0.0429, "mean_absolute_difference_as_percent_of_the_mean_size": 4.2, "mean_absolute_difference_in_changes_between_members_as_percent_of_their_mean_size": 4.4}, "PBEsol against r²SCAN": {"on_each_member's_sign": {"agree": 5, "disagree": 0, "too_close_to_tell": 2}, "on_each_pair's_order": {"agree": 18, "disagree": 0, "too_close_to_tell": 3}, "mean_difference": -0.0414, "mean_absolute_difference_as_percent_of_the_mean_size": 4.1, "mean_absolute_difference_in_changes_between_members_as_percent_of_their_mean_size": 4.6}}}]}